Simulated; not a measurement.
{"formula": "V3W3Ge2", "space_group": "R32", "property": "Bader charges", "method": {"name": "r²SCAN, with Bader's analysis of the density", "program": "our DFT code", "known_error": "In our tests on over 100 crystals, our DFT code's and VASP's mean charges of an element differed by 0.01 e in the median, and by about 0.3 e at most, in perchlorates, where our DFT code's match a calculation with all the electrons."}, "notes": ["A Bader charge is not an oxidation state: in a salt it's usually smaller, and in an alloy it also counts how the atoms share the space.", "Our own script averages the atoms' charges, and gives any maximum of the density on a bond between two like atoms of a non-metal or metalloid to those atoms.", "Electrons between the atoms, as in an electride, count as an atom's unless the density has a maximum there.", "The values leave out spin–orbit coupling."], "structure": {"cell": {"a": 6.856, "c": 8.37}, "sites": [["V", "9d", 0.2542, 0, 0], ["W", "9e", 0.753, 0, 0.5], ["Ge", "6c", 0, 0, 0.2397]], "relaxed_in": "r²SCAN", "starting_structure": "a guess, made by putting other elements into a structure that a learned potential had relaxed, and scaling its cell"}, "values": {"mean_charges_e": {"V": 0.84, "W": -0.27, "Ge": -0.85}, "mean_basin_volumes_Å3": {"V": 10.2, "W": 17.1, "Ge": 15.9}}, "ground_state": {"method": "r²SCAN", "program": "our DFT code", "energy_above_hull_meV_per_atom": 32, "magnetic_order": "none"}, "run_times": {"this_property": ["Our DFT code, r²SCAN single point with Bader charges (8 atoms, 864 k-points): 66 s on 4 vCPUs (AMD EPYC)."]}}